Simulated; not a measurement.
{"formula": "Y(HF)(BF4)2F", "space_group": "P2_1/m", "property": "phonon spectrum", "method": {"name": "harmonic phonons by finite displacements in r²SCAN", "program": "Our DFT code for the forces and phonopy 4.13 for the interpolation, with our own scripts for the force constants and sums", "known_error": "In our tests of r²SCAN, 11 of 136 crystals with a measured structure had an imaginary mode, and in 7 crystals whose lowest mode was at 20i to 73i cm⁻¹, VASP's lay within 9 cm⁻¹ of it."}, "notes": ["The force constants are from frozen waves at 8 distinct wavevectors, on a superlattice that is at least 11 Å across.", "The LO–TO splitting is from Born charges and ε∞ found by perturbation theory in our DFT code with r²SCAN.", "The optical frequencies at Γ are without the shift of the longitudinal modes.", "The zone's boundary is listed only where a wave doubles the cell.", "The dispersion's lines are in the reciprocal axes of the conventional cell, and run from Γ up to the wave that doubles the primitive cell. A point with * is interpolated, which is least sure for the lowest branches, and can make a real mode imaginary. At ζ = 0 the longitudinal modes have their shift for that direction.", "A negative frequency is an imaginary one.", "Wavevectors q are in the reciprocal axes of the conventional cell.", "The remaining notes are on the crystal's structure and ground state.", "The gap of a halide in r²SCAN is typically 25 to 35% too narrow, by our tests."], "caution": "Some of these results are doubtful; see the notes after them.", "structure": {"cell": {"a": 6.956, "b": 5.666, "c": 8.599, "beta": 113.27}, "sites": [["Y", "2e", 0.2281, 0.25, 0.154], ["B", "2e", 0.4226, 0.25, 0.8104], ["B", "2e", 0.7405, 0.25, 0.5506], ["H", "2e", 0.9393, 0.25, 0.3522], ["F", "2a", 0, 0, 0], ["F", "2e", 0.2743, 0.25, 0.8841], ["F", "2e", 0.3317, 0.25, 0.639], ["F", "2e", 0.5662, 0.25, 0.3974], ["F", "2e", 0.922, 0.25, 0.5197], ["F", "2e", 0.9398, 0.25, 0.2404], ["F", "4f", 0.2613, 0.5491, 0.3541], ["F", "4f", 0.4466, 0.5481, 0.13]], "relaxed_in": "r²SCAN", "starting_structure": "a guess, made by putting other elements into another crystal's structure, and relaxing or resizing it with learned potentials"}, "values": {"has_imaginary_modes": true, "most_imaginary_frequency_cm-1": -24, "most_imaginary_at": "q = (1/2, 0, 0)", "highest_frequency_cm-1": 3338, "optical_frequencies_at_gamma_cm-1": [41, 53, 71, 83, 87, 94, 98, 98, 102, 110, 127, 129, 130, 138, 140, 147, 150, 156, 165, 165, 167, 170, 179, 184, 188, 189, 192, 194, 199, 207, 218, 222, 227, 232, 243, 318, 319, 335, 352, 354, 356, 356, 379, 382, 390, 425, 506, 509, 513, 517, 520, 522, 524, 531, 531, 532, 540, 540, 548, 668, 693, 774, 778, 795, 806, 845, 868, 918, 945, 968, 993, 1012, 1016, 1036, 1052, 1101, 1106, 1184, 1216, 3281, 3282], "highest_longitudinal_frequency_at_gamma_cm-1": 3338, "frequencies_at_zone_boundary_cm-1": {"q = (1/2, 0, 0)": [-24, 53, 64, 70, 70, 77, 83, 85, 88, 93, 95, 107, 112, 114, 120, 122, 125, 140, 142, 147, 155, 159, 169, 173, 173, 176, 176, 184, 190, 194, 196, 198, 205, 226, 230, 232, 252, 268, 315, 322, 335, 348, 355, 356, 356, 376, 390, 393, 425, 505, 511, 518, 521, 522, 525, 531, 531, 532, 535, 539, 540, 545, 668, 693, 776, 779, 797, 804, 845, 885, 919, 945, 975, 996, 1007, 1019, 1036, 1082, 1099, 1161, 1205, 1214, 3281, 3288], "q = (1/2, 0, 1/2)": [18, 42, 60, 61, 72, 80, 83, 86, 90, 98, 100, 102, 105, 113, 118, 128, 128, 135, 142, 145, 155, 155, 165, 172, 173, 173, 183, 185, 187, 194, 198, 199, 209, 228, 231, 232, 258, 263, 314, 325, 335, 346, 351, 352, 370, 376, 386, 392, 425, 506, 513, 516, 521, 523, 526, 527, 528, 531, 534, 536, 541, 546, 668, 693, 774, 781, 797, 803, 845, 879, 917, 948, 970, 995, 1007, 1022, 1050, 1093, 1109, 1118, 1215, 1219, 3276, 3314], "q = (0, 0, 1/2)": [30, 46, 48, 58, 59, 67, 67, 79, 93, 93, 98, 101, 115, 119, 132, 132, 133, 143, 144, 150, 158, 159, 169, 172, 177, 179, 185, 186, 190, 197, 201, 208, 211, 220, 225, 235, 241, 249, 318, 320, 335, 346, 351, 355, 370, 379, 382, 386, 425, 509, 514, 518, 519, 519, 524, 525, 527, 529, 532, 541, 546, 561, 668, 693, 775, 779, 795, 806, 845, 870, 916, 947, 971, 996, 1008, 1015, 1034, 1052, 1110, 1138, 1217, 1244, 3282, 3321], "q = (1/2, 1/2, 0)": [39, 39, 56, 56, 77, 77, 85, 85, 89, 89, 103, 103, 121, 121, 130, 130, 136, 136, 148, 148, 159, 159, 161, 161, 173, 173, 177, 177, 196, 196, 198, 198, 217, 217, 226, 226, 258, 258, 315, 315, 346, 346, 353, 353, 374, 374, 382, 382, 472, 472, 511, 511, 519, 519, 524, 524, 529, 529, 535, 535, 549, 549, 691, 691, 776, 776, 798, 798, 849, 849, 949, 949, 995, 995, 1008, 1008, 1066, 1066, 1120, 1120, 1204, 1204, 3280, 3280], "q = (1/2, 1/2, 1/2)": [42, 42, 57, 57, 69, 69, 86, 86, 101, 101, 111, 111, 120, 120, 135, 135, 139, 139, 146, 146, 154, 154, 161, 161, 163, 163, 182, 182, 199, 199, 203, 203, 214, 214, 226, 226, 246, 246, 316, 316, 346, 346, 351, 351, 375, 375, 382, 382, 473, 473, 510, 510, 519, 519, 524, 524, 529, 529, 537, 537, 549, 549, 691, 691, 776, 776, 798, 798, 850, 850, 944, 944, 996, 996, 1024, 1024, 1070, 1070, 1094, 1094, 1212, 1212, 3282, 3282], "q = (0, 1/2, 0)": [47, 47, 52, 52, 61, 61, 85, 85, 102, 102, 118, 118, 125, 125, 129, 129, 142, 142, 146, 146, 149, 149, 166, 166, 170, 170, 182, 182, 188, 188, 197, 197, 206, 206, 231, 231, 260, 260, 317, 317, 343, 343, 354, 354, 374, 374, 382, 382, 475, 475, 515, 515, 516, 516, 522, 522, 526, 526, 537, 537, 550, 550, 694, 694, 776, 776, 799, 799, 847, 847, 951, 951, 989, 989, 1030, 1030, 1076, 1076, 1103, 1103, 1198, 1198, 3278, 3278], "q = (0, 1/2, 1/2)": [47, 47, 61, 61, 77, 77, 79, 79, 84, 84, 103, 103, 128, 128, 132, 132, 140, 140, 145, 145, 153, 153, 164, 164, 170, 170, 177, 177, 190, 190, 202, 202, 208, 208, 232, 232, 264, 264, 317, 317, 344, 344, 353, 353, 376, 376, 382, 382, 473, 473, 514, 514, 516, 516, 521, 521, 527, 527, 537, 537, 550, 550, 694, 694, 776, 776, 799, 799, 847, 847, 947, 947, 995, 995, 1019, 1019, 1076, 1076, 1090, 1090, 1213, 1213, 3282, 3282]}, "dispersion_cm-1": {"(ζ, 0, 0)": {"ζ = 0": [0, 0, 0, 41, 53, 71, 83, 87, 96, 98, 98, 102, 110, 127, 130, 133, 138, 140, 147, 150, 165, 165, 167, 167, 171, 179, 184, 189, 192, 193, 194, 207, 213, 218, 222, 227, 243, 255, 319, 319, 335, 352, 354, 356, 356, 379, 383, 390, 425, 509, 513, 516, 519, 522, 524, 526, 531, 531, 532, 540, 545, 558, 668, 693, 776, 778, 796, 806, 845, 885, 918, 945, 968, 993, 1012, 1029, 1036, 1080, 1101, 1163, 1197, 1216, 3281, 3284], "ζ = 1/4*": [14, 31, 41, 59, 64, 73, 76, 86, 91, 94, 103, 108, 112, 116, 127, 127, 140, 140, 141, 141, 157, 168, 169, 171, 175, 176, 178, 185, 191, 196, 197, 201, 205, 220, 229, 229, 247, 262, 316, 321, 335, 350, 355, 356, 356, 376, 389, 390, 425, 506, 513, 517, 520, 522, 524, 528, 531, 532, 533, 540, 543, 552, 668, 693, 776, 779, 797, 805, 845, 885, 918, 945, 971, 994, 1009, 1024, 1036, 1081, 1099, 1163, 1201, 1216, 3280, 3287], "ζ = 1/2": [-24, 53, 64, 70, 70, 77, 83, 85, 88, 93, 95, 107, 112, 114, 120, 122, 125, 140, 142, 147, 155, 159, 169, 173, 173, 176, 176, 184, 190, 194, 196, 198, 205, 226, 230, 232, 252, 268, 315, 322, 335, 348, 355, 356, 356, 376, 390, 393, 425, 505, 511, 518, 521, 522, 525, 531, 531, 532, 535, 539, 540, 545, 668, 693, 776, 779, 797, 804, 845, 885, 919, 945, 975, 996, 1007, 1019, 1036, 1082, 1099, 1161, 1205, 1214, 3281, 3288]}, "(0, ζ, 0)": {"ζ = 0": [0, 0, 0, 42, 53, 71, 83, 87, 94, 98, 98, 102, 111, 127, 129, 130, 140, 140, 147, 150, 156, 165, 165, 171, 179, 179, 187, 188, 189, 194, 199, 207, 218, 221, 227, 232, 234, 243, 318, 319, 335, 352, 354, 356, 357, 379, 383, 390, 452, 506, 509, 513, 517, 519, 522, 524, 531, 531, 532, 540, 540, 548, 693, 696, 774, 778, 795, 806, 845, 868, 939, 945, 968, 1012, 1016, 1036, 1052, 1101, 1106, 1107, 1184, 1216, 3281, 3282], "ζ = 1/4*": [35, 44, 48, 54, 55, 71, 79, 82, 94, 94, 100, 109, 117, 120, 132, 133, 135, 138, 144, 155, 161, 161, 162, 170, 171, 181, 182, 188, 189, 193, 200, 200, 206, 214, 226, 230, 245, 258, 318, 318, 338, 348, 353, 356, 363, 380, 383, 386, 459, 496, 511, 514, 516, 520, 522, 523, 527, 529, 537, 538, 543, 550, 694, 695, 774, 778, 796, 804, 844, 859, 944, 950, 974, 1005, 1022, 1034, 1059, 1093, 1103, 1107, 1188, 1211, 3279, 3281], "ζ = 1/2": [47, 47, 52, 52, 61, 61, 85, 85, 102, 102, 118, 118, 125, 125, 129, 129, 142, 142, 146, 146, 149, 149, 166, 166, 170, 170, 182, 182, 188, 188, 197, 197, 206, 206, 231, 231, 260, 260, 317, 317, 343, 343, 354, 354, 374, 374, 382, 382, 475, 475, 515, 515, 516, 516, 522, 522, 526, 526, 537, 537, 550, 550, 694, 694, 776, 776, 799, 799, 847, 847, 951, 951, 989, 989, 1030, 1030, 1076, 1076, 1103, 1103, 1198, 1198, 3278, 3278]}, "(0, 0, ζ)": {"ζ = 0": [0, 0, 0, 41, 53, 71, 83, 87, 95, 98, 98, 102, 110, 127, 130, 138, 140, 143, 147, 150, 156, 165, 167, 171, 171, 179, 184, 189, 192, 193, 194, 207, 217, 218, 227, 232, 243, 246, 319, 319, 335, 352, 354, 356, 356, 379, 383, 390, 425, 509, 513, 516, 519, 520, 522, 524, 531, 531, 532, 540, 543, 563, 668, 693, 776, 778, 795, 806, 845, 868, 918, 945, 968, 993, 1012, 1022, 1036, 1052, 1101, 1141, 1216, 1244, 3281, 3322], "ζ = 1/4*": [32, 32, 40, 48, 51, 61, 70, 86, 90, 97, 100, 111, 113, 124, 129, 130, 137, 142, 147, 151, 158, 166, 167, 168, 176, 177, 185, 188, 189, 195, 199, 207, 214, 219, 226, 233, 242, 248, 318, 320, 335, 349, 351, 355, 365, 379, 382, 389, 425, 509, 514, 517, 519, 520, 523, 524, 529, 530, 532, 541, 545, 562, 668, 693, 775, 779, 795, 806, 845, 869, 917, 946, 970, 994, 1010, 1018, 1035, 1052, 1106, 1140, 1217, 1244, 3281, 3321], "ζ = 1/2": [30, 46, 48, 58, 59, 67, 67, 79, 93, 93, 98, 101, 115, 119, 132, 132, 133, 143, 144, 150, 158, 159, 169, 172, 177, 179, 185, 186, 190, 197, 201, 208, 211, 220, 225, 235, 241, 249, 318, 320, 335, 346, 351, 355, 370, 379, 382, 386, 425, 509, 514, 518, 519, 519, 524, 525, 527, 529, 532, 541, 546, 561, 668, 693, 775, 779, 795, 806, 845, 870, 916, 947, 971, 996, 1008, 1015, 1034, 1052, 1110, 1138, 1217, 1244, 3282, 3321]}}, "density_of_states": {"bin_width_cm-1": 200, "percent_of_modes": [37, 20, 17, 6, 8, 8, 2, 0, 0, 0, 0, 0, 0, 0, 0, 0, 2], "percent_imaginary": 0.1}, "mean_frequency_cm-1": null, "zero_point_energy_meV_per_atom": null, "vibrational_entropy_J_per_K_mol_atoms": null, "isochoric_heat_capacity_J_per_K_mol_atoms": null}, "ground_state": {"method": "r²SCAN", "program": "our DFT code", "energy_above_hull_meV_per_atom": 0, "magnetic_order": "none"}, "notes_on_the_results": {"notes": ["There are imaginary modes at 1 of the 8 wavevectors that were calculated. The lowest calculated mode is 24i cm⁻¹ at q = (1/2, 0, 0). It has 99% of its kinetic energy on F. F moves furthest. So the crystal would probably distort at 0 K, unless zero-point motion prevents it. Heat can make such a structure stable, which harmonic phonons can't show.", "The sums over the modes don't count as values, since they need every mode to be real. With every imaginary mode taken as a real one of the same size, the sums over the zone give a mean frequency of 497 cm⁻¹, a zero-point energy of 92.5 meV per atom, and at 298 K an entropy of 20.3 and a heat capacity of 17.0 J/(K·mol of atoms). The lowest gap in the spectrum runs from 275 to 314 cm⁻¹."]}, "run_times": {"this_property": ["Our DFT code, r²SCAN single point (28 atoms, 48 k-points): 27 s on 4 vCPUs (Intel Xeon).", "Our DFT code, r²SCAN single point, 219 runs: from 5 s (28 atoms, 48 k-points) to 79 s (56 atoms, 24 k-points) on 16 vCPUs, summing to 82 min.", "Our DFT code, r²SCAN DFPT permittivity and Born charges with their ground state (28 atoms, 36 k-points, further k-points of its own for the field's response): 14 s on 16 vCPUs (Intel Xeon).", "phonopy, phonon spectrum and thermal properties from given force constants (28 atoms): 9 s on 4 vCPUs (AMD EPYC).", "phonopy, phonon density of states from given force constants (28 atoms): 4 s on 4 vCPUs (AMD EPYC).", "phonopy, phonon dispersion from given force constants (28 atoms): 1 s on 4 vCPUs (AMD EPYC).", "Together these used 22 vCPU-hours."]}}